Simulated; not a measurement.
{"property": "nucleation of a metal on a surface: a small cluster, flat against heaped", "metal": "Cu", "atoms": 3, "substrate": "θ-TaN(0001), with a full layer of NH in the places of the next N", "series": ["Cu clusters on θ-TaN(0001), with a full layer of NH in the places of the next N, by the number of atoms", "Clusters of 3 atoms on θ-TaN(0001), with a full layer of NH in the places of the next N, by the metal", "Clusters of 3 Cu atoms, by the substrate"], "slab": "The slab was cut from the bulk crystal, with 7 atomic layers, and Ta outermost on both sides before its top was covered. The lowest 3 are held at the bulk's places. Its cell has 108 atoms. θ-TaN has the structure of WC, and isn't the usual hexagonal phase, ε. Barrier films are mostly cubic or amorphous. The full, ordered layer is an idealised ending.", "method": "Plane-wave PAW DFT, with a dipole correction, a 3×3 k-mesh and 0.15 eV of Gaussian smearing, from which the energies are extrapolated to none. PBEsol (cutoff 510 eV) chose the structures. r²SCAN+rVV10 (510 eV) and RPBE (510 eV) relaxed those again wherever they give a value, with no wider search. All are on r²SCAN+rVV10's lattice. In the DFT code each final energy had a search for lower electronic states with collinear spins, which doesn't try every magnetic order. There is no spin–orbit, zero-point or thermal term, and no vibrations were calculated. The free atom is in each method's lowest state, which needn't be the real atom's.", "search": "The learned potentials PET-MAD-S v1.6.0 and PET-OMat-S v1.0.0 (with D3) and a third one relaxed 434 random, grown and altered starts, some of them as deep as the lone adatom, and any that split or came within 4.3 Å of its periodic image was dropped. PBEsol at 450 eV on a 2×2 k-mesh shifted off Γ began to relax 34 of their low structures, and went on with 18, of which 6 had the full settings. A potential also chose some of the relaxations' steps, but every structure here ends on DFT's own forces (at most 0.06 eV/Å, or 0.08 in the other relaxed methods).", "definitions": "A cluster is heaped if an atom sits on top of others, or stands over 1.2 Å above one and clearly further from the slab, so an upright one counts. Any other is called flat, and can be tilted, puckered or even three-dimensional. Either may be a saddle. One under which a bond of the slab has parted counts apart, as reacted. Reactions, alloying and defects weren't searched for. But for their difference, the energies are of the lower of flat and heaped, and a positive binding is a gain.", "known_errors": "This method missed our own marks against measurements. In r²SCAN+rVV10, dimers' binding on metals had a median error of 47% (0.09 eV; always guessing the measured median gives 34%), too strong in 6 of 14, with the right sign in 10 of 11 changes over 0.1 eV. Lone atoms' binding, nearly all on metals, had a median error of 26% (0.53 eV; always guessing the measured median gives 15%), too strong in 21 of 26, with the right sign in 48 of 62 changes over 0.1 eV. Whether the flat cluster of six is the lower gave the observed wetting in 50 of 59 pairs, and wrongly said 'wets' in 9 and 'does not wet' in 0, while guessing that metals alone are wetted gets 50. No nitride, silica or passivated face was among these. A search of twice the effort from another seed, on 25 random pairs of this sort, ended over 0.1 eV lower for 8 of 129 structures and as much higher for 1 (by at most 1.2 eV, or 11% of that one's binding against free atoms). It found 6 forms that the first hadn't, and missed 3. With a denser mesh (and a metal one layer thicker) or a wider sheet, the binding per atom of 12 clusters of four against free atoms moved by at most 0.09 eV (2%). Heaped less flat moved by at most 0.11 eV (10% of its mean size), but for one case whose new search missed the lowest heap, by 2.0 eV.", "doubts": ["Some of these results are doubtful; see the notes after them."], "energies_eV": {"heaped less flat, for the whole cluster (positive if flat is lower)": {"PBEsol": -1.0, "r²SCAN+rVV10": -1.1}, "binding per atom, against lone adatoms": {"PBEsol": 0.35, "r²SCAN+rVV10": 0.42}, "binding of the last atom, against a lone adatom": {"PBEsol": 0.92, "r²SCAN+rVV10": 1.1}, "energy per atom over the bulk metal": {"PBEsol": 1.7, "r²SCAN+rVV10": 1.73}, "binding per atom, against free atoms": {"PBEsol": 2.37, "r²SCAN+rVV10": 2.41}}, "agreement_on_the_sign": {"heaped less flat, for the whole cluster (positive if flat is lower)": "all 2 methods agree", "binding per atom, against lone adatoms": "all 2 methods agree"}, "reacted_over_the_lowest_intact_in_PBEsol_eV": -0.22, "structures_in_PBEsol": {"surface_cell_ang": [[10.15, 0.0], [-5.07, 8.79]], "flat": {"shape": "planar", "raised_atoms": 0, "distances_between_neighbours_ang": [2.47, 2.47, 2.47], "each_atom's_nearest_in_the_slab_ang": ["N 1.93, N 1.93, N 2.19", "N 1.93, N 1.93, N 2.19", "N 1.93, N 1.93, N 2.19"], "heights_over_the_clean_slab's_highest_atom_but_H_ang": [0.91, 0.91, 0.91], "largest_move_of_a_slab_atom_but_H_ang": 0.54, "bader_charge_e": 1.27, "atoms'_Hirshfeld_moments_muB": [0.0, 0.0, 0.0], "moment_of_the_cell_muB": 0.0, "work_function_eV": 2.66, "binding_within_the_cluster_lifted_off_and_frozen_eV": 3.89, "binding_of_that_frozen_cluster_to_the_slab_eV": 2.23, "distance_to_its_periodic_image_ang": 8.1, "atoms_from_its_middle_ang": ["Cu -0.71 -1.23 0.00", "Cu 1.43 0.00 0.00", "Cu -0.71 1.23 0.00"], "nearest_slab_atoms_ang": ["N 1.04 -1.81 -0.55", "N 1.04 1.81 -0.55", "N -2.09 0.00 -0.55", "N -1.72 2.98 -0.85", "N 3.44 0.00 -0.85", "N -1.72 -2.98 -0.85", "H 3.76 0.00 0.13", "H -1.88 -3.26 0.13", "H -1.88 3.26 0.13", "H 1.43 2.47 0.14", "H 1.43 -2.47 0.13", "H -2.85 0.00 0.14", "Ta 0.00 0.00 -2.18", "Ta 0.00 2.94 -2.11", "Ta -2.55 1.47 -2.11", "Ta 2.54 -1.47 -2.11", "Ta -2.55 -1.47 -2.11", "Ta 0.00 -2.94 -2.11", "Ta 2.54 1.47 -2.11"]}, "heaped": {"shape": "planar", "raised_atoms": 1, "distances_between_neighbours_ang": [2.29, 2.31, 2.35], "each_atom's_nearest_in_the_slab_ang": ["N 1.94, H 2.01", "H 3.04, H 3.07", "N 1.95, H 2.16, N 2.20, H 2.22, N 2.23, H 2.23"], "heights_over_the_clean_slab's_highest_atom_but_H_ang": [1.55, 3.38, 1.28], "largest_move_of_a_slab_atom_but_H_ang": 0.13, "bader_charge_e": 0.49, "atoms'_Hirshfeld_moments_muB": [0.0, 0.0, 0.0], "moment_of_the_cell_muB": 0.0, "work_function_eV": 3.46, "binding_within_the_cluster_lifted_off_and_frozen_eV": 4.12, "binding_of_that_frozen_cluster_to_the_slab_eV": 3.0, "distance_to_its_periodic_image_ang": 7.8, "atoms_from_its_middle_ang": ["Cu 0.61 1.08 -0.52", "Cu -0.08 -0.12 1.31", "Cu -0.53 -0.96 -0.79"], "nearest_slab_atoms_ang": ["N 1.27 2.20 -1.95", "N -1.32 -2.29 -1.98", "H 1.59 2.73 -1.11", "H -1.62 -2.79 -1.12", "N 1.29 -0.84 -2.02", "H 1.67 -0.96 -1.07", "N -1.37 0.70 -2.02", "H -1.66 0.94 -1.06", "Ta 0.39 0.68 -3.24", "Ta 0.38 -2.27 -3.28", "Ta -2.15 -0.80 -3.28", "H -1.31 3.60 -1.05", "H 3.78 0.67 -1.05", "H 1.24 -3.74 -1.04", "H -3.85 -0.80 -1.04"]}, "reacted": {"shape": "planar", "distances_between_neighbours_ang": [2.37, 2.49], "each_atom's_nearest_in_the_slab_ang": ["N 1.91, N 2.00, N 2.03", "H 1.65, N 1.88", "H 1.63, N 2.03, N 2.30"], "heights_over_the_clean_slab's_highest_atom_but_H_ang": [1.0, 1.5, 1.45], "slab_bonds_parted": {"H–N": 1}, "largest_move_of_a_slab_atom_but_H_ang": 0.13, "bader_charge_e": 1.32, "atoms'_Hirshfeld_moments_muB": [0.0, 0.0, 0.0], "moment_of_the_cell_muB": 0.0, "work_function_eV": 3.59, "distance_to_its_periodic_image_ang": 6.0, "atoms_from_its_middle_ang": ["Cu 2.10 -0.92 -0.32", "Cu 0.13 0.51 0.19", "Cu -2.24 0.41 0.13"], "nearest_slab_atoms_ang": ["H -1.09 0.46 1.28", "N 1.30 0.52 -1.28", "N 3.89 -1.04 -1.21", "N -3.79 0.44 -1.18", "N 1.29 -2.54 -1.24", "H -4.30 0.59 -0.29", "H -1.17 -1.43 -0.33", "H -1.26 2.35 -0.33", "H 4.35 -1.12 -0.28", "H 1.07 -2.93 -0.31", "N -1.24 -1.09 -1.30", "N -1.25 1.99 -1.29", "Ta -2.08 0.45 -2.51", "Ta 3.01 0.46 -2.52", "Ta 0.46 -1.01 -2.53", "Ta 3.00 -2.48 -2.51", "Ta 0.46 1.91 -2.53", "H 1.31 3.38 -0.30", "H -3.72 -2.50 -0.30", "H 3.79 1.95 -0.28", "H -3.77 3.37 -0.30"]}}, "lone_adatom": {"binding_against_the_free_atom_eV": {"PBEsol": 2.02, "r²SCAN+rVV10": 1.99, "RPBE": 0.83}, "in_PBEsol": {"each_atom's_nearest_in_the_slab_ang": ["N 1.94, N 1.94, N 1.94"], "heights_over_the_clean_slab's_highest_atom_but_H_ang": [0.91], "largest_move_of_a_slab_atom_but_H_ang": 0.13, "bader_charge_e": 0.52, "atoms'_Hirshfeld_moments_muB": [0.0], "moment_of_the_cell_muB": 0.0, "work_function_eV": 2.74}}, "free_atom's_unpaired_electrons": {"PBEsol": 1.0, "r²SCAN+rVV10": 1.0, "RPBE": 1.0}, "bulk_metal_cohesive_energy_eV": {"PBEsol": 4.08, "r²SCAN+rVV10": 4.14, "RPBE": 3.04}, "clean_slab_in_PBEsol": {"work_function_eV": 2.85}, "other_runs": "Those of the lone adatom, the clean slab and the other references are in this pair's record of two atoms, and each smaller cluster's in its own.", "notes_on_the_results": {"doubts": ["The lone adatom is only metastable. A separate search found one that stretches or opens a bond of the surface, and is more strongly bound by 0.34 eV in RPBE (29% of its binding).", "No energy in RPBE is given that would use PBEsol's flat cluster of 3. ", "With 3 Cu a reacted structure lies lower in PBEsol, so the intact ones that the energies use are only metastable.", "The program questioned the state or energy of the lone adatom in r²SCAN+rVV10 (lower_energy_magnetic_state, unconfirmed_state), the heaped cluster of 2 in r²SCAN+rVV10 (lower_energy_magnetic_state, unconfirmed_state), the flat cluster in r²SCAN+rVV10 (unconfirmed_state), the heaped cluster in r²SCAN+rVV10 (lower_energy_magnetic_state) and the clean slab in r²SCAN+rVV10 (lower_energy_magnetic_state).", "The clean slab is magnetic in r²SCAN+rVV10, which may be an artefact, and the energies there include whatever of that magnetism the metal quenches."]}, "run_times": ["relaxations with a learned potential, and not DFT, 4 runs (111 atoms): 1 to 15 s each on one shared H100.", "search for a cluster's structures on the learned potential PET-MAD-S v1.6.0 (111 atoms): 655 s on 8 vCPUs (AMD EPYC).", "search for a cluster's structures on the learned potential PET-OMat-S v1.0.0 (111 atoms): 640 s on 8 vCPUs (AMD EPYC).", "PBEsol points of a first look at a cluster, in the DFT code, 5 runs (111 atoms): 141 to 195 s each on 8 vCPUs (AMD EPYC).", "PBEsol points of a first look at a cluster (first steps chosen on PET-MAD-S v1.6.0, corrected to them), in the DFT code, 8 runs (111 atoms): 107 to 229 s each on 8 vCPUs (AMD EPYC, Intel Xeon).", "PBEsol points of a first look at a cluster (first steps chosen on PET-OMat-S v1.0.0, corrected to them), in the DFT code, 12 runs (111 atoms): 110 to 202 s each on 8 vCPUs (AMD EPYC).", "PBEsol points that relax a cluster (first steps chosen on PET-OMat-S v1.0.0, corrected to them), in the DFT code, 7 runs (111 atoms): 171 to 476 s each on 8 vCPUs (AMD EPYC, Intel Xeon).", "PBEsol points that relax a cluster, with the search for lower states (first steps chosen on PET-MAD-S v1.6.0, corrected to them), in the DFT code, 3 runs (111 atoms): 500 to 1,122 s each on 32 vCPUs (AMD EPYC).", "PBEsol points that relax a cluster, with the search for lower states (first steps chosen on PET-OMat-S v1.0.0, corrected to them), in the DFT code, 2 runs (111 atoms): 577 to 1,393 s each on 32 vCPUs (AMD EPYC, Intel Xeon).", "search for a cluster's structures at the lone adatom's depth, on the learned potential PET-MAD-S v1.6.0, 2 runs (111 atoms): 146 to 170 s each on 16 vCPUs (AMD EPYC).", "search for a cluster's structures at the lone adatom's depth, on the learned potential PET-OMat-S v1.0.0, 2 runs (111 atoms): 101 to 136 s each on 16 vCPUs (Intel Xeon).", "PBEsol points of a first look at a cluster (first steps chosen on PET-MAD-S v1.6.0, corrected to them), in the DFT code, 3 runs (111 atoms): 20 to 26 s each on one H100.", "PBEsol points of a first look at a cluster (first steps chosen on PET-OMat-S v1.0.0, corrected to them), in the DFT code, 5 runs (111 atoms): 18 to 23 s each on one H100.", "PBEsol points that relax a cluster (first steps chosen on PET-OMat-S v1.0.0, corrected to them), in the DFT code (111 atoms): 20 s on one H100.", "PBEsol points that relax a cluster, with the search for lower states (first steps chosen on PET-OMat-S v1.0.0, corrected to them), in the DFT code (111 atoms): 49 s on one H100.", "r²SCAN+rVV10 points that relax a cluster, with the search for lower states (first steps chosen on PET-OMat-S v1.0.0, corrected to them), in the DFT code (111 atoms): 5,372 s on 32 vCPUs (Intel Xeon).", "RPBE points that relax a cluster, with the search for lower states (first steps chosen on PET-OMat-S v1.0.0, corrected to them), in the DFT code (111 atoms): 485 s on 32 vCPUs (Intel Xeon).", "PBEsol single points of a cluster lifted off its slab, with the search for lower states, in the DFT code, 2 runs (3 atoms): 19 to 36 s each on 8 vCPUs (AMD EPYC).", "r²SCAN+rVV10 points that relax a cluster, with the search for lower states (first steps chosen on PET-MAD-S v1.6.0, corrected to them), in the DFT code (111 atoms): 3,935 s on 32 vCPUs (AMD EPYC).", "RPBE points that relax a cluster, with the search for lower states (first steps chosen on PET-MAD-S v1.6.0, corrected to them), in the DFT code (111 atoms): 611 s on 32 vCPUs (AMD EPYC)."]}